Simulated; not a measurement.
{"material": "Im-3m Mo(111) on P6₃/mmc WSe₂(0001)", "family": "metals on semiconductors and insulators", "design": {"substrate": "WSe2", "film": "Mo", "fit": 1}, "method": "One abrupt interface between two stoichiometric slabs in vacuum, at 0 K, with the film strained to the substrate. Indices are on the axes of each space group's standard setting. Each crystal was relaxed beforehand in r²SCAN+rVV10 in VASP. The learned potential PET-MAD ranked its faces and endings, and with D3 chose the arrangement, and but for magnetic metals and some other magnets set the film's thinning and inner displacements and each slab's far face, which DFT holds as they are. r²SCAN+rVV10 in our DFT code (PAW, 480 eV, dipole correction) relaxed up to 6 Å on each side of the interface, and the same atoms of each slab alone, for up to three pairs of endings. The values are those of the pair with the highest work of separation less the cost of its two cuts, which is the potential's less what the bare slabs gain in DFT. Band edges are those of the unstrained bulk crystals in HSE06, plus any spin–orbit shift from r²SCAN in VASP, lined up by the atoms' potentials in each slab's middle, and followed to the interface along any field there.", "check_against_measurements": {"summary": "The barriers were compared with published measurements on 249 pairs, whatever face was measured and with a pair's two barriers related by its measured gap, and were 0.45 eV off for electrons and 0.53 for holes (root mean square), with the largest misses on wide gaps. Their differences between two substrates under one metal beat predicting none, though for electrons only narrowly without the gaps of over 5 eV, but those between two metals on one substrate didn't: they were 0.44 eV off against 0.38, though 70% of those measured at 0.2 eV or more had the right sign. The works were compared with those of 62 pairs, mostly from liquid drops on ceramics or glass and then raised by 28% (the median by which the solid metals' calculated surface energies exceed their liquids' measured surface tensions), and were 0.76 J/m² too high on average, most of all on nitrides, SiC and diamond, and their differences were worse than predicting none (1.04 against 0.54 J/m²). The dipole is unchecked. Where two metals' barriers were calculated to differ by 0.65 eV or more, the measured difference was typically a third of that, so a ranking of metals is the calculation's, and may not hold in real contacts. The 25 electron barriers that were calculated at 0.6 eV or less, with 1.5 eV or more for holes, were 0.5 eV too low on average. About a fifth of the library was added after this comparison: most of its magnets, ordered alloys and semimetals, every crystal of over 24 atoms, and those with Pr, Nd or a noble gas. Eleven electron barriers with those metals, seven of them Cr's, were then 0.77 eV off, or 0.43 without Cr on BN, which was 2.2 eV too low. Three more were stopped unfinished.", "properties": {"electron barrier": {"bar": "missed, with an error in a change of substrate of 0.63 eV, against a bar of 0.40 and 1.31 for predicting no change", "least_change_taken_as_resolved": "0.65 eV"}, "hole barrier": {"bar": "missed, with an error in a change of substrate of 0.80 eV, against a bar of 0.40 and 1.71 for predicting no change", "least_change_taken_as_resolved": "0.8 eV"}}, "failed": {"a barrier's change between two metals on one substrate": "an error of 0.44 eV, against a bar of 0.40 and 0.38 for predicting no change", "work of separation": "an error in a change of 1.04 J/m², against a bar of 0.45 and 0.54 for predicting no change"}}, "known_limit": "Against measurements of liquid metals on crystals with a gap, this method's works of separation did worse than predicting no change. They are those of ideal, clean faces, and can be many times the measured ones, above all on diamond, SiC and nitrides.", "warnings": ["Nothing tests how far the two crystals would react in time, or whether this interface could be grown. Other faces, endings or oxygen contents can give very different values."], "substrate": {"formula": "WSe2", "space_group": "P6_3/mmc", "lattice_lengths_A": [3.299, 3.299, 13.083], "face": "(0001)", "cells_in_the_ending": 1, "outer_planes_before_relaxing": "Se, W at 1.7 Å", "on_the_relaxed_bare_face": "each element's outermost atom lies at a depth of 0.0 Å for Se and 1.7 Å for W", "hse06_gap_eV": 1.42, "r2scan_rvv10_gap_without_spin_orbit_coupling_eV": 1.12, "spin_orbit_coupling_included": true, "bare_ionisation_energy_eV": 5.12, "bare_electron_affinity_eV": 3.7}, "film": {"formula": "Mo", "space_group": "Im-3m", "lattice_lengths_A": [3.149, 3.149, 3.149], "face": "(111)", "cells_in_the_ending": 1, "outer_planes_before_relaxing": "Mo, Mo at 0.9 Å, Mo at 1.8 Å, Mo at 2.7 Å", "note": "The lattice lengths are the unstrained crystal's, and the bare levels the strained film's.", "bare_work_function_eV": 4.0}, "fit": "4 cells of Mo(111) on 7 of WSe₂(0001), with [01-1] along [5-4-10], in 66.0 Å² and 136 atoms; the film is strained by −2.0% and −2.0% in the plane and +1.7% along its normal", "values": {"electron_barrier_eV": 0.51, "hole_barrier_eV": 0.9, "work_of_separation_J_per_m2": 1.07, "shortest_distance_across_A": 2.56, "interface_dipole_eV": -0.22}, "standard_errors": {}, "definitions": {"electron_barrier_eV": "The substrate's conduction edge less the Fermi level.", "hole_barrier_eV": "The Fermi level less the substrate's valence edge.", "work_of_separation_J_per_m2": "The energy to part the interface into two relaxed slabs, with the film still strained.", "shortest_distance_across_A": "The shortest distance between an atom of the substrate and one of the film.", "interface_dipole_eV": "How far joining raises the film's levels against the substrate's, from where a common vacuum level puts them."}, "search": ["the learned potential PET-MAD, with D3's dispersion, relaxed 32 placings, and has a work of separation of 1.39 J/m² for this one", "WSe₂ ends, before relaxing and in one cell of its face, in Se, W at 1.7 Å"], "other_endings": [], "bonding": "shortest distance across 2.56 Å (Mo–Se, the film's atom first); contacts within 1.17 times their covalent radii and 0.7 Å of both atoms' shortest: Mo–Se 13.6 per nm² at 2.56–3.12 Å", "structure": {"cell_A": [[-1.65, 8.572, 0.0], [-6.599, -5.715, 0.0], [0.0, 0.0, 50.4]], "symbols": "Se W Se Se W Se Se W Se Se W Se Se W Se Se W Se Se W Se Se W Se Se W Se Se W Se Se W Se Se W Se Se W Se Se W Se Se W Se Se W Se Se W Se Se W Se Se W Se Se W Se Se W Se Se W Se Se W Se Se W Se Se W Se Se W Se Se W Se Se W Se Mo Mo Mo Mo Mo Mo Mo Mo Mo Mo Mo Mo Mo Mo Mo Mo Mo Mo Mo Mo Mo Mo Mo Mo Mo Mo Mo Mo Mo Mo Mo Mo Mo Mo Mo Mo Mo Mo Mo Mo Mo Mo Mo Mo Mo Mo Mo Mo Mo Mo Mo Mo", "substrate_atoms": 84, "positions_from_the_learned_potential_A": [[-3.29, -1.91, 7.2], [-4.95, -0.96, 8.87], [-3.3, -1.91, 10.53], [-4.95, -0.95, 13.84], [-3.3, -1.9, 15.51], [-4.95, -0.95, 17.18], [-3.3, -1.9, 20.39], [-4.95, -0.95, 22.05], [-3.3, -1.9, 23.72], [-4.96, -0.92, 27.01], [-3.34, -1.88, 28.67], [-4.98, -1.02, 30.46], [-4.94, 0.95, 7.2], [-6.59, 1.9, 8.87], [-4.95, 0.95, 10.53], [-6.6, 1.9, 13.84], [-4.95, 0.95, 15.51], [-6.6, 1.9, 17.18], [-4.95, 0.95, 20.39], [-6.6, 1.9, 22.05], [-4.95, 0.95, 23.72], [-6.56, 1.88, 27.01], [-4.95, 0.95, 28.73], [-6.64, 1.95, 30.47], [-1.64, 0.95, 7.2], [-3.3, 1.9, 8.87], [-1.65, 0.95, 10.53], [-3.3, 1.9, 13.84], [-1.65, 0.95, 15.51], [-3.3, 1.9, 17.18], [-1.65, 0.95, 20.39], [-3.3, 1.9, 22.05], [-1.65, 0.95, 23.72], [-3.33, 1.87, 27.02], [-1.67, 0.96, 28.66], [-3.24, 1.9, 30.46], [-3.29, 3.8, 7.2], [-4.95, 4.76, 8.87], [-3.3, 3.8, 10.53], [-4.95, 4.76, 13.84], [-3.3, 3.81, 15.51], [-4.95, 4.76, 17.18], [-3.3, 3.81, 20.39], [-4.95, 4.76, 22.05], [-3.3, 3.81, 23.72], [-4.95, 4.76, 27.02], [-3.31, 3.75, 28.67], [-4.95, 4.75, 30.28], [-6.59, 3.8, 7.2], [-6.59, -3.82, 8.87], [-6.59, 3.8, 10.53], [-6.6, -3.81, 13.84], [-6.6, 3.81, 15.51], [-6.6, -3.81, 17.18], [-6.6, 3.81, 20.39], [-6.6, -3.81, 22.05], [-6.6, 3.81, 23.72], [-6.6, -3.82, 27.0], [-6.61, 3.78, 28.66], [-6.6, -3.82, 30.32], [-6.59, -1.91, 7.2], [-1.65, 4.76, 8.87], [-6.59, -1.91, 10.53], [-1.65, 4.76, 13.84], [-6.6, -1.9, 15.51], [-1.65, 4.76, 17.18], [-6.6, -1.9, 20.39], [-1.65, 4.76, 22.05], [-6.6, -1.9, 23.72], [-1.65, 4.75, 27.02], [-6.58, -1.9, 28.66], [-1.65, 4.76, 30.28], [-1.64, 6.66, 7.2], [-1.65, -0.96, 8.87], [-1.65, 6.66, 10.53], [-1.65, -0.95, 13.84], [-1.65, 6.67, 15.51], [-1.65, -0.95, 17.18], [-1.65, 6.67, 20.39], [-1.65, -0.95, 22.05], [-1.65, 6.67, 23.72], [-1.65, -0.96, 27.02], [-1.6, 6.68, 28.67], [-1.66, -0.96, 30.28], [-0.83, -0.48, 43.2], [-6.6, -3.82, 42.47], [-2.48, 1.42, 41.69], [-0.83, -0.48, 40.69], [-6.61, -3.82, 39.77], [-2.48, 1.42, 38.87], [-0.83, -0.48, 37.91], [-6.61, -3.82, 36.98], [-2.49, 1.42, 36.04], [-0.82, -0.47, 35.16], [-6.61, -3.82, 34.22], [-2.5, 1.4, 33.31], [-0.83, -0.48, 32.64], [-4.95, 0.95, 43.2], [-4.13, 3.33, 42.47], [-6.61, 2.85, 41.69], [-4.96, 0.95, 40.69], [-4.13, 3.33, 39.77], [-6.61, 2.85, 38.87], [-4.96, 0.95, 37.91], [-4.14, 3.31, 36.96], [-6.6, 2.84, 36.05], [-4.96, 0.94, 35.07], [-4.14, 3.31, 34.19], [-6.58, 2.84, 33.31], [-4.96, 0.94, 32.36], [-1.65, 3.81, 43.2], [-7.43, 0.47, 42.47], [-3.31, 5.71, 41.69], [-1.66, 3.8, 40.69], [-7.43, 0.47, 39.77], [-3.31, 5.71, 38.87], [-1.66, 3.8, 37.91], [-7.42, 0.47, 36.96], [-3.31, 5.71, 36.06], [-1.65, 3.79, 35.16], [-7.42, 0.47, 34.19], [-3.31, 5.71, 33.38], [-1.66, 3.79, 32.64], [-4.13, -3.34, 43.2], [-3.3, -0.96, 42.47], [-5.78, -1.43, 41.69], [-4.13, -3.34, 40.69], [-3.31, -0.96, 39.77], [-5.78, -1.44, 38.87], [-4.13, -3.34, 37.91], [-3.32, -0.95, 36.96], [-5.78, -1.43, 36.05], [-4.15, -3.35, 35.16], [-3.31, -0.95, 34.19], [-5.79, -1.41, 33.31], [-4.14, -3.34, 32.64]], "relaxed_positions_A": [[-3.29, -1.91, 7.2], [-4.95, -0.96, 8.87], [-3.3, -1.91, 10.53], [-4.95, -0.95, 13.84], [-3.3, -1.9, 15.51], [-4.95, -0.95, 17.18], [-3.3, -1.9, 20.39], [-4.95, -0.95, 22.05], [-3.3, -1.9, 23.72], [-4.96, -0.93, 26.96], [-3.34, -1.88, 28.63], [-4.98, -1.01, 30.42], [-4.94, 0.95, 7.2], [-6.59, 1.9, 8.87], [-4.95, 0.95, 10.53], [-6.6, 1.9, 13.84], [-4.95, 0.95, 15.51], [-6.6, 1.9, 17.18], [-4.95, 0.95, 20.39], [-6.6, 1.9, 22.05], [-4.95, 0.95, 23.72], [-6.56, 1.89, 26.95], [-4.94, 0.95, 28.65], [-6.62, 1.93, 30.39], [-1.64, 0.95, 7.2], [-3.3, 1.9, 8.87], [-1.65, 0.95, 10.53], [-3.3, 1.9, 13.84], [-1.65, 0.95, 15.51], [-3.3, 1.9, 17.18], [-1.65, 0.95, 20.39], [-3.3, 1.9, 22.05], [-1.65, 0.95, 23.72], [-3.31, 1.87, 26.96], [-1.65, 0.97, 28.62], [-3.24, 1.89, 30.43], [-3.29, 3.8, 7.2], [-4.95, 4.76, 8.87], [-3.3, 3.8, 10.53], [-4.95, 4.76, 13.84], [-3.3, 3.81, 15.51], [-4.95, 4.76, 17.18], [-3.3, 3.81, 20.39], [-4.95, 4.76, 22.05], [-3.3, 3.81, 23.72], [-4.95, 4.76, 26.98], [-3.31, 3.74, 28.63], [-4.94, 4.74, 30.26], [-6.59, 3.8, 7.2], [-6.59, -3.82, 8.87], [-6.59, 3.8, 10.53], [-6.6, -3.81, 13.84], [-6.6, 3.81, 15.51], [-6.6, -3.81, 17.18], [-6.6, 3.81, 20.39], [-6.6, -3.81, 22.05], [-6.6, 3.81, 23.72], [-6.6, -3.83, 26.94], [-6.62, 3.78, 28.61], [-6.59, -3.82, 30.32], [-6.59, -1.91, 7.2], [-1.65, 4.76, 8.87], [-6.59, -1.91, 10.53], [-1.65, 4.76, 13.84], [-6.6, -1.9, 15.51], [-1.65, 4.76, 17.18], [-6.6, -1.9, 20.39], [-1.65, 4.76, 22.05], [-6.6, -1.9, 23.72], [-1.66, 4.74, 26.98], [-6.57, -1.93, 28.61], [-1.64, 4.75, 30.25], [-1.64, 6.66, 7.2], [-1.65, -0.96, 8.87], [-1.65, 6.66, 10.53], [-1.65, -0.95, 13.84], [-1.65, 6.67, 15.51], [-1.65, -0.95, 17.18], [-1.65, 6.67, 20.39], [-1.65, -0.95, 22.05], [-1.65, 6.67, 23.72], [-1.64, -0.97, 26.98], [-1.59, 6.67, 28.62], [-1.65, -0.97, 30.26], [-0.83, -0.45, 43.22], [-6.6, -3.78, 42.49], [-2.48, 1.45, 41.71], [-0.83, -0.45, 40.71], [-6.61, -3.78, 39.79], [-2.48, 1.45, 38.89], [-0.83, -0.45, 37.93], [-6.61, -3.79, 37.02], [-2.5, 1.44, 36.08], [-0.83, -0.45, 35.19], [-6.62, -3.81, 34.25], [-2.5, 1.42, 33.37], [-0.84, -0.47, 32.64], [-4.95, 0.98, 43.22], [-4.13, 3.36, 42.49], [-6.6, 2.88, 41.71], [-4.95, 0.98, 40.71], [-4.13, 3.36, 39.79], [-6.61, 2.88, 38.89], [-4.96, 0.98, 37.93], [-4.14, 3.34, 37.0], [-6.6, 2.86, 36.07], [-4.96, 0.96, 35.13], [-4.14, 3.31, 34.22], [-6.6, 2.86, 33.37], [-4.97, 0.94, 32.42], [-1.65, 3.84, 43.22], [-7.43, 0.5, 42.49], [-3.3, 5.74, 41.71], [-1.65, 3.84, 40.71], [-7.43, 0.5, 39.79], [-3.31, 5.74, 38.89], [-1.66, 3.84, 37.93], [-7.43, 0.49, 37.0], [-3.31, 5.73, 36.07], [-1.65, 3.82, 35.18], [-7.44, 0.47, 34.23], [-3.32, 5.73, 33.4], [-1.68, 3.78, 32.63], [-4.12, -3.31, 43.22], [-3.3, -0.93, 42.49], [-5.78, -1.4, 41.71], [-4.13, -3.31, 40.71], [-3.31, -0.93, 39.79], [-5.78, -1.4, 38.89], [-4.13, -3.31, 37.93], [-3.31, -0.93, 37.0], [-5.79, -1.41, 36.08], [-4.15, -3.32, 35.18], [-3.33, -0.95, 34.23], [-5.79, -1.41, 33.35], [-4.17, -3.35, 32.62]], "largest_force_eV_per_A": 0.057}, "run_times": ["structure search with the learned potential PET-MAD and D3 (136 atoms): 234 s on 16 vCPUs (AMD EPYC).", "r²SCAN+rVV10 potentials and edges of a bulk crystal in our DFT code (6 atoms): 6 s on 16 vCPUs (AMD EPYC).", "HSE06 band edges of a bulk crystal in our DFT code (6 atoms): 15 s on 16 vCPUs (AMD EPYC).", "r²SCAN+rVV10 relaxation of a slab in our DFT code, 3 runs (52 to 136 atoms): 47 to 401 s each on 16 vCPUs (AMD EPYC, Intel Xeon).", "r²SCAN+rVV10 single point of a slab in our DFT code, 3 runs (52 to 136 atoms): 39 to 760 s each on 16 vCPUs (AMD EPYC, Intel Xeon)."]}